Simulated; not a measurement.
{"material": "F-43m BeTe(110) on P31c Si₃N₄(10-10)", "family": "junctions of semiconductors and insulators", "design": {"substrate": "Si3N4 P31c", "film": "BeTe", "fit": 1}, "method": "One abrupt interface between two stoichiometric slabs in vacuum, at 0 K, with the film strained to the substrate. Indices are on the axes of each space group's standard setting. Each crystal was relaxed beforehand in r²SCAN+rVV10 in VASP. The learned potential PET-MAD ranked its faces and endings, and with D3 chose the arrangement, and but for magnetic metals and some other magnets set the film's thinning and inner displacements and each slab's far face, which DFT holds as they are. r²SCAN+rVV10 in our DFT code (PAW, 480 eV, dipole correction) relaxed up to 6 Å on each side of the interface, and the same atoms of each slab alone, for up to three pairs of endings. The values are those of the pair with the highest work of separation less the cost of its two cuts, which is the potential's less what the bare slabs gain in DFT. Band edges are those of the unstrained bulk crystals in HSE06, plus any spin–orbit shift from r²SCAN in VASP, lined up by the atoms' potentials in each slab's middle, and followed to the interface along any field there.", "check_against_measurements": {"summary": "The valence offsets were compared with published measurements on 103 pairs, whatever face was measured, and the conduction offsets on 40, many of them derived from measured gaps. They were 0.91 and 0.93 eV off (root mean square). Half of the valence offsets were within 0.38 eV, but 19 missed by over 1 eV, and the worst by 3.9 eV. Sorted afterwards, those with a face that is said to be made neutral by a partly filled plane, or with a warning of a field, did no better than predicting no change, and those with a gap of over 6 eV were about 1.2 eV off. The work and the dipole are unchecked. About a fifth of the library was added after this comparison: most of its magnets, ordered alloys and semimetals, every crystal of over 24 atoms, and those with Pr, Nd or a noble gas.", "properties": {"valence offset": {"bar": "missed, with a mean error in a change of 0.92 eV, against a bar of 0.35 and 1.76 for predicting no change", "least_change_taken_as_resolved": "0.95 eV"}, "conduction offset": {"bar": "missed, with a mean error in a change of 0.70 eV, against a bar of 0.35 and 1.42 for predicting no change", "least_change_taken_as_resolved": "0.95 eV"}}}, "known_limit": "Our DFT code often warns that a k-mesh, which is shifted off Γ, lacks the crystal's symmetry. For 107 bulk crystals with that warning, the HSE06 gaps were within 0.1 eV of VASP's. Its effect on the slabs is untested.", "warnings": ["Only those faces of Si₃N₄ that have small cells were tried, so it may have one of lower energy.", "Nothing tests how far the two crystals would react in time, or whether this interface could be grown. Other faces, endings or oxygen contents can give very different values."], "caution": "Some of these results are doubtful; see the notes after them.", "substrate": {"formula": "Si3N4", "space_group": "P31c", "lattice_lengths_A": [7.744, 7.744, 5.614], "face": "(10-10)", "cells_in_the_ending": 1, "outer_planes_before_relaxing": "Si, SiN at 0.7 Å, N₄ at 1.2 Å, Si at 1.7 Å (the cut goes through a plane of Si₂, and leaves it partly filled, with Si)", "on_the_relaxed_bare_face": "each element's outermost atom lies at a depth of 0.0 Å for Si and 0.1 Å for N", "hse06_gap_eV": 6.14, "r2scan_rvv10_gap_without_spin_orbit_coupling_eV": 5.31, "spin_orbit_coupling_included": false, "bare_ionisation_energy_eV": 6.66, "bare_electron_affinity_eV": 0.52}, "film": {"formula": "BeTe", "space_group": "F-43m", "lattice_lengths_A": [5.645, 5.645, 5.645], "face": "(110)", "cells_in_the_ending": 1, "outer_planes_before_relaxing": "BeTe, BeTe at 2.0 Å", "on_the_relaxed_bare_face": "each element's outermost atom lies at a depth of 0.0 Å for Te and 0.7 Å for Be", "note": "The lattice lengths are the unstrained crystal's, and the bare levels the strained film's.", "hse06_gap_eV": 2.38, "r2scan_rvv10_gap_without_spin_orbit_coupling_eV": 2.3, "spin_orbit_coupling_included": true, "bare_ionisation_energy_eV": 5.31, "bare_electron_affinity_eV": 2.93}, "fit": "2 cells of BeTe(110) on 1 of Si₃N₄(10-10), with [001] along [0001], in 43.5 Å² and 124 atoms; the film is strained by −0.5% and −3.0% in the plane and +0.8% along its normal", "values": {"valence_offset_eV": 3.25, "conduction_offset_eV": -0.51, "work_of_separation_J_per_m2": 1.73, "shortest_distance_across_A": 1.59, "interface_dipole_eV": 1.9, "alignment": "straddling (type I), with the lower conduction edge in BeTe and the higher valence edge in BeTe"}, "standard_errors": {}, "definitions": {"valence_offset_eV": "The film's valence edge less the substrate's.", "conduction_offset_eV": "The film's conduction edge less the substrate's.", "work_of_separation_J_per_m2": "The energy to part the interface into two relaxed slabs, with the film still strained.", "shortest_distance_across_A": "The shortest distance between an atom of the substrate and one of the film.", "interface_dipole_eV": "How far joining raises the film's levels against the substrate's, from where a common vacuum level puts them."}, "search": ["the learned potential PET-MAD, with D3's dispersion, relaxed 32 placings of 2 pairs of endings, and has a work of separation of 1.86 J/m² for this one", "Si₃N₄ ends, before relaxing and in one cell of its face, in Si, SiN at 0.7 Å, N₄ at 1.2 Å, Si at 1.7 Å (the cut goes through a plane of Si₂, and leaves it partly filled, with Si)", "BeTe ends, before relaxing and in one cell of its face, in BeTe, BeTe at 2.0 Å"], "other_endings": ["in the same DFT with Si₃N₄ ending in N₂, Si₂N at 0.5 Å, Si at 1.1 Å, Si at 1.7 Å (the cut goes through a plane of N₄, and leaves it partly filled, with N₂), which ranks 0.06 J/m² behind: valence offset +1.74 eV, conduction offset −2.02 eV, dipole −1.39 eV and work of separation 1.91 J/m², with a bare ionisation energy of 8.44 eV for Si₃N₄ and Be–N nearest across (its joined cell's furthest atom, of Be, moved 1.92 Å; less sure, for a rearranged joined cell, a rearranged bare slab and the start of a reaction or of mixing)"], "bonding": "shortest distance across 1.59 Å (Be–N, the film's atom first); contacts within 1.17 times their covalent radii and 0.7 Å of both atoms' shortest: Be–N 4.6 per nm² at 1.59–1.66 Å, Te–Si 2.3 per nm² at 2.47 Å", "structure": {"cell_A": [[5.614, 0.0, 0.0], [0.0, 7.744, 0.0], [0.0, 0.0, 53.76]], "symbols": "Si Si N N N N N Si Si Si Si N N N N N N Si Si Si Si N N N N N Si Si Si Si N N N N N Si Si Si Si N N N N N N Si Si Si Si N N N N N Si Si Si Si N N N N N Si Si Si Si N N N N N N Si Si Si Si N N N N N Si Si Be Te Be Te Be Te Be Te Be Te Be Te Be Te Be Te Be Te Be Te Be Te Be Te Be Te Be Te Be Te Be Te Be Te Be Te Be Te Be Te", "substrate_atoms": 84, "positions_from_the_learned_potential_A": [[5.57, 0.75, 7.19], [2.64, 2.34, 7.82], [1.6, 1.05, 7.34], [4.28, 1.63, 7.67], [2.19, 3.83, 7.47], [0.08, 6.88, 7.69], [2.95, 6.31, 8.04], [1.68, 7.31, 8.3], [4.45, 6.42, 8.81], [4.41, 1.58, 9.48], [2.66, 4.72, 8.79], [4.35, 4.86, 9.48], [2.89, 2.3, 9.64], [1.59, 7.73, 9.97], [4.46, 7.7, 9.98], [0.17, 2.43, 9.97], [1.47, 4.97, 10.1], [5.58, 4.11, 10.41], [1.6, 1.61, 10.5], [1.62, 6.41, 11.05], [4.44, 7.4, 11.65], [0.22, 6.51, 12.07], [3.02, 6.5, 12.05], [5.3, 3.87, 12.14], [1.53, 1.69, 12.22], [4.34, 1.16, 12.52], [5.61, 2.3, 12.79], [5.61, 5.22, 13.18], [2.81, 1.35, 13.34], [2.81, 6.17, 13.73], [1.53, 5.03, 14.0], [4.34, 5.56, 14.3], [2.49, 7.74, 14.38], [0.22, 2.66, 14.48], [3.02, 2.63, 14.5], [1.64, 3.56, 14.91], [4.45, 2.56, 15.49], [4.45, 5.5, 16.04], [2.81, 0.22, 16.06], [4.34, 1.03, 16.31], [3.02, 6.32, 16.59], [1.64, 3.87, 16.61], [4.45, 3.87, 16.61], [0.22, 6.32, 16.64], [1.53, 1.03, 16.92], [5.61, 0.22, 17.16], [1.64, 5.5, 17.19], [1.64, 2.56, 17.74], [4.45, 3.56, 18.31], [0.22, 2.63, 18.73], [3.02, 2.66, 18.75], [5.3, 0.0, 18.85], [1.53, 5.56, 18.93], [4.34, 5.03, 19.23], [5.61, 6.17, 19.5], [5.61, 1.35, 19.88], [2.81, 5.22, 20.05], [2.81, 2.3, 20.43], [1.53, 1.16, 20.7], [4.36, 1.71, 21.03], [2.47, 3.88, 21.1], [0.22, 6.52, 21.18], [3.03, 6.5, 21.2], [1.64, 7.41, 21.6], [4.45, 6.44, 22.19], [4.41, 1.6, 22.75], [2.8, 4.11, 22.78], [4.33, 4.92, 23.04], [2.99, 2.45, 23.27], [1.61, 7.72, 23.28], [4.45, 7.73, 23.32], [0.1, 2.43, 23.59], [1.56, 4.9, 23.7], [5.59, 4.22, 23.99], [1.65, 1.58, 23.83], [1.61, 6.45, 24.5], [4.46, 7.34, 25.03], [0.18, 6.4, 25.43], [2.89, 6.87, 25.56], [5.22, 3.87, 25.65], [1.49, 1.6, 25.54], [4.32, 1.1, 25.95], [5.5, 2.23, 25.58], [2.66, 0.69, 26.41], [3.41, 4.42, 45.91], [4.54, 2.48, 46.57], [0.17, 2.48, 44.46], [1.61, 4.42, 44.36], [3.0, 4.42, 42.36], [4.43, 2.48, 42.39], [0.18, 2.48, 40.38], [1.61, 4.42, 40.38], [2.99, 4.42, 38.37], [4.42, 2.48, 38.37], [0.18, 2.48, 36.36], [1.61, 4.42, 36.36], [2.99, 4.42, 34.35], [4.42, 2.48, 34.35], [0.2, 2.5, 32.35], [1.63, 4.43, 32.33], [2.97, 4.53, 30.25], [4.41, 2.52, 30.35], [0.68, 2.49, 28.9], [1.83, 4.31, 28.06], [3.41, 0.54, 45.91], [4.54, 6.35, 46.57], [0.17, 6.35, 44.46], [1.61, 0.55, 44.36], [3.0, 0.55, 42.36], [4.43, 6.35, 42.39], [0.18, 6.35, 40.38], [1.61, 0.54, 40.38], [2.99, 0.54, 38.37], [4.42, 6.35, 38.37], [0.18, 6.35, 36.36], [1.61, 0.54, 36.36], [2.99, 0.54, 34.35], [4.42, 6.35, 34.35], [0.15, 6.33, 32.31], [1.61, 0.54, 32.37], [3.13, 0.47, 30.44], [4.52, 6.33, 30.27], [0.18, 5.11, 26.45], [1.56, 0.31, 28.57]], "relaxed_positions_A": [[5.57, 0.75, 7.19], [2.64, 2.34, 7.82], [1.6, 1.05, 7.34], [4.28, 1.63, 7.67], [2.19, 3.83, 7.47], [0.08, 6.88, 7.69], [2.95, 6.31, 8.04], [1.68, 7.31, 8.3], [4.45, 6.42, 8.81], [4.41, 1.58, 9.48], [2.66, 4.72, 8.79], [4.35, 4.86, 9.48], [2.89, 2.3, 9.64], [1.59, 7.73, 9.97], [4.46, 7.7, 9.98], [0.17, 2.43, 9.97], [1.47, 4.97, 10.1], [5.58, 4.11, 10.41], [1.6, 1.61, 10.5], [1.62, 6.41, 11.05], [4.44, 7.4, 11.65], [0.22, 6.51, 12.07], [3.02, 6.5, 12.05], [5.3, 3.87, 12.14], [1.53, 1.69, 12.22], [4.34, 1.16, 12.52], [5.61, 2.3, 12.79], [5.61, 5.22, 13.18], [2.81, 1.35, 13.34], [2.81, 6.17, 13.73], [1.53, 5.03, 14.0], [4.34, 5.56, 14.3], [2.49, 7.74, 14.38], [0.22, 2.66, 14.48], [3.02, 2.63, 14.5], [1.64, 3.56, 14.91], [4.45, 2.56, 15.49], [4.45, 5.5, 16.04], [2.81, 0.22, 16.06], [4.34, 1.03, 16.31], [3.02, 6.32, 16.59], [1.64, 3.87, 16.61], [4.45, 3.87, 16.61], [0.22, 6.32, 16.64], [1.53, 1.03, 16.92], [5.61, 0.22, 17.16], [1.64, 5.5, 17.19], [1.64, 2.56, 17.74], [4.45, 3.56, 18.31], [0.22, 2.63, 18.73], [3.02, 2.66, 18.75], [5.3, 0.0, 18.85], [1.53, 5.56, 18.93], [4.34, 5.03, 19.23], [5.61, 6.17, 19.5], [5.61, 1.35, 19.88], [2.81, 5.22, 20.05], [2.81, 2.3, 20.43], [1.53, 1.16, 20.7], [4.35, 1.71, 21.03], [2.48, 3.88, 21.09], [0.21, 6.52, 21.18], [3.03, 6.5, 21.19], [1.63, 7.41, 21.61], [4.44, 6.44, 22.2], [4.41, 1.61, 22.76], [2.8, 4.11, 22.78], [4.33, 4.92, 23.04], [2.99, 2.45, 23.26], [1.61, 7.72, 23.28], [4.45, 7.74, 23.32], [0.11, 2.44, 23.57], [1.56, 4.91, 23.69], [5.58, 4.23, 24.01], [1.64, 1.59, 23.84], [1.61, 6.46, 24.51], [4.46, 7.34, 25.04], [0.17, 6.38, 25.42], [2.9, 6.87, 25.57], [5.23, 3.87, 25.65], [1.49, 1.59, 25.54], [4.32, 1.1, 25.96], [5.51, 2.24, 25.64], [2.67, 0.69, 26.44], [3.4, 4.42, 45.95], [4.54, 2.49, 46.61], [0.16, 2.49, 44.51], [1.6, 4.42, 44.41], [2.99, 4.42, 42.41], [4.42, 2.49, 42.44], [0.17, 2.48, 40.43], [1.6, 4.42, 40.43], [2.98, 4.42, 38.42], [4.41, 2.49, 38.42], [0.17, 2.48, 36.41], [1.6, 4.42, 36.41], [2.98, 4.42, 34.4], [4.41, 2.49, 34.39], [0.19, 2.5, 32.41], [1.61, 4.43, 32.37], [2.97, 4.52, 30.33], [4.39, 2.51, 30.39], [0.65, 2.47, 28.94], [1.82, 4.28, 28.08], [3.4, 0.55, 45.95], [4.54, 6.36, 46.61], [0.16, 6.36, 44.51], [1.6, 0.55, 44.41], [2.99, 0.55, 42.41], [4.42, 6.36, 42.44], [0.17, 6.36, 40.43], [1.6, 0.55, 40.43], [2.98, 0.55, 38.42], [4.41, 6.36, 38.42], [0.17, 6.36, 36.41], [1.6, 0.55, 36.41], [2.98, 0.55, 34.4], [4.41, 6.36, 34.39], [0.14, 6.34, 32.36], [1.59, 0.54, 32.41], [3.09, 0.47, 30.5], [4.5, 6.34, 30.3], [0.16, 5.11, 26.49], [1.52, 0.3, 28.59]], "largest_force_eV_per_A": 0.045}, "notes_on_the_results": {"warnings": ["The slab of Si₃N₄ carries a field, by which its levels are put 0.29 eV lower at the interface than in its middle. The values are less sure for that.", "Alone, the slab of Si₃N₄ has states deep in its gap, as a face that isn't fully reconstructed does. Its bare levels, the dipole and the work may therefore be far from a real surface's, and so may the line-up where the crystals hardly bond.", "The joined cell has rearranged, moving an atom of Be in BeTe by 2.3 Å, and another search could end elsewhere.", "The crystals have begun to react or mix, and the values include that. These atoms have lost at least half of their shortest bonds to their own crystal, and are bonded to the other: 1 Be of BeTe (from Te to N)."]}, "run_times": ["structure search with the learned potential PET-MAD and D3 (124 atoms): 582 s on 16 vCPUs (AMD EPYC).", "r²SCAN+rVV10 potentials and edges of a bulk crystal in our DFT code, 2 runs (2 to 28 atoms): 4 to 8 s each on 16 vCPUs (AMD EPYC).", "HSE06 band edges of a bulk crystal in our DFT code, 2 runs (2 to 28 atoms): 6 to 12 s each on 16 vCPUs (AMD EPYC, Intel Xeon).", "r²SCAN+rVV10 relaxation of a slab in our DFT code, 5 runs (40 to 124 atoms): 36 to 362 s each on 16 vCPUs (AMD EPYC, Intel Xeon).", "r²SCAN+rVV10 single point of a slab in our DFT code, 5 runs (40 to 124 atoms): 37 to 101 s each on 16 vCPUs (AMD EPYC, Intel Xeon)."]}